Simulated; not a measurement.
{"material": "P6₃mc CuI(11-20) on Pmmn CrSBr(001)", "family": "junctions of semiconductors and insulators", "design": {"substrate": "CrSBr", "film": "CuI P6_3mc", "fit": 1}, "method": "One abrupt interface between two stoichiometric slabs in vacuum, at 0 K, with the film strained to the substrate. Indices are on the axes of each space group's standard setting. Each crystal was relaxed beforehand in r²SCAN+rVV10 in VASP. The learned potential PET-MAD ranked its faces and endings, and with D3 chose the arrangement, and but for magnetic metals and some other magnets set the film's thinning and inner displacements and each slab's far face, which DFT holds as they are. r²SCAN+rVV10 in our DFT code (PAW, 480 eV, dipole correction) relaxed up to 6 Å on each side of the interface, and the same atoms of each slab alone, for up to three pairs of endings. The values are those of the pair with the highest work of separation less the cost of its two cuts, which is the potential's less what the bare slabs gain in DFT. Band edges are those of the unstrained bulk crystals in HSE06, plus any spin–orbit shift from r²SCAN in VASP, lined up by the atoms' potentials in each slab's middle, and followed to the interface along any field there.", "check_against_measurements": {"summary": "The valence offsets were compared with published measurements on 103 pairs, whatever face was measured, and the conduction offsets on 40, many of them derived from measured gaps. They were 0.91 and 0.93 eV off (root mean square). Half of the valence offsets were within 0.38 eV, but 19 missed by over 1 eV, and the worst by 3.9 eV. Sorted afterwards, those with a face that is said to be made neutral by a partly filled plane, or with a warning of a field, did no better than predicting no change, and those with a gap of over 6 eV were about 1.2 eV off. The work and the dipole are unchecked. About a fifth of the library was added after this comparison: most of its magnets, ordered alloys and semimetals, every crystal of over 24 atoms, and those with Pr, Nd or a noble gas.", "properties": {"valence offset": {"bar": "missed, with a mean error in a change of 0.92 eV, against a bar of 0.35 and 1.76 for predicting no change", "least_change_taken_as_resolved": "0.95 eV"}, "conduction offset": {"bar": "missed, with a mean error in a change of 0.70 eV, against a bar of 0.35 and 1.42 for predicting no change", "least_change_taken_as_resolved": "0.95 eV"}}}, "warnings": ["HSE06 can miss a magnet's gap by over 1 eV. It makes those of iron(III)'s and chromium(III)'s oxides too wide, and those of manganese(II)'s compounds too narrow.", "Nothing tests how far the two crystals would react in time, or whether this interface could be grown. Other faces, endings or oxygen contents can give very different values."], "caution": "Some of these results are doubtful; see the notes after them.", "substrate": {"formula": "CrSBr", "space_group": "Pmmn", "lattice_lengths_A": [3.525, 4.746, 7.974], "face": "(001)", "cells_in_the_ending": 1, "outer_planes_before_relaxing": "Br, Cr at 1.8 Å, S at 2.2 Å", "on_the_relaxed_bare_face": "each element's outermost atom lies at a depth of 0.0 Å for Br, 1.8 Å for Cr and 2.2 Å for S", "hse06_gap_eV": 1.73, "r2scan_rvv10_gap_without_spin_orbit_coupling_eV": 0.89, "spin_orbit_coupling_included": true, "bare_ionisation_energy_eV": 6.88, "bare_electron_affinity_eV": 5.14}, "film": {"formula": "CuI", "space_group": "P6_3mc", "lattice_lengths_A": [4.216, 4.216, 6.964], "face": "(11-20)", "cells_in_the_ending": 1, "outer_planes_before_relaxing": "Cu₂I₂, Cu₂I₂ at 2.1 Å", "on_the_relaxed_bare_face": "each element's outermost atom lies at a depth of 0.0 Å for I and 1.1 Å for Cu", "note": "The lattice lengths are the unstrained crystal's, and the bare levels the strained film's.", "hse06_gap_eV": 2.59, "r2scan_rvv10_gap_without_spin_orbit_coupling_eV": 1.72, "spin_orbit_coupling_included": true, "bare_ionisation_energy_eV": 5.35, "bare_electron_affinity_eV": 2.76}, "fit": "2 cells of CuI(11-20) on 6 of CrSBr(001), with [0001] along [100], in 100.4 Å² and 180 atoms; the film is strained by +1.2% and −2.5% in the plane and +0.9% along its normal", "values": {"valence_offset_eV": 0.98, "conduction_offset_eV": 1.84, "work_of_separation_J_per_m2": 0.16, "shortest_distance_across_A": 3.71, "interface_dipole_eV": -0.55, "alignment": "staggered (type II), with the lower conduction edge in CrSBr and the higher valence edge in CuI"}, "standard_errors": {"valence_offset_eV": 0.2, "conduction_offset_eV": 0.2, "interface_dipole_eV": 0.2}, "definitions": {"valence_offset_eV": "The film's valence edge less the substrate's.", "conduction_offset_eV": "The film's conduction edge less the substrate's.", "work_of_separation_J_per_m2": "The energy to part the interface into two relaxed slabs, with the film still strained.", "shortest_distance_across_A": "The shortest distance between an atom of the substrate and one of the film.", "interface_dipole_eV": "How far joining raises the film's levels against the substrate's, from where a common vacuum level puts them.", "standard_errors": "Rough allowances for tied endings, a field in a slab, charge in r²SCAN's bands or a semimetal's gap on the k-mesh. They aren't statistical, and leave out the method's own error."}, "search": ["the learned potential PET-MAD, with D3's dispersion, relaxed 32 placings, and has a work of separation of 0.17 J/m² for this one", "CrSBr ends, before relaxing and in one cell of its face, in Br, Cr at 1.8 Å, S at 2.2 Å", "CuI ends, before relaxing and in one cell of its face, in Cu₂I₂, Cu₂I₂ at 2.1 Å", "the potential has no spin, and was given Al in place of Cr", "in the search, magnetic CrSBr kept its bulk's structure throughout"], "other_endings": [], "bonding": "shortest distance across 3.71 Å (I–Br, the film's atom first); contacts within 1.17 times their covalent radii and 0.7 Å of both atoms' shortest: none", "magnetism": ["bulk CrSBr is ferromagnetic, with 3.1 µB on Cr and 3.0 µB for each formula unit, which came lowest from 7 collinear starts in VASP's r²SCAN before it was relaxed, though another nearly ties with it; longer and non-collinear orders weren't tried, and the real crystal's may differ", "in our DFT code's spheres, which differ from VASP's, its magnetic atoms nearest the interface have 2.8 µB on Cr, against 2.8 µB on Cr at the bare face; inside the slab they have 2.8 µB on Cr", "CrSBr's spin–orbit shifts are for one arbitrary direction of its spins", "with spins started as in the bulk, the joined cell has 108.1 µB, and its parts 108.0"], "moments_of_the_structures_atoms_bohr_magnetons": [-0.0, 2.78, -0.11, -0.11, 2.78, -0.0, -0.0, 2.78, -0.11, -0.11, 2.78, -0.0, -0.0, 2.79, -0.11, -0.11, 2.79, -0.0, -0.0, 2.78, -0.11, -0.11, 2.78, -0.0, -0.0, 2.78, -0.11, -0.11, 2.78, -0.0, -0.0, 2.79, -0.11, -0.11, 2.79, -0.0, -0.0, 2.78, -0.11, -0.11, 2.78, -0.0, -0.0, 2.78, -0.11, -0.11, 2.78, -0.0, -0.0, 2.79, -0.12, -0.11, 2.79, -0.0, -0.0, 2.78, -0.11, -0.11, 2.78, -0.0, -0.0, 2.78, -0.11, -0.11, 2.78, -0.0, -0.0, 2.79, -0.11, -0.11, 2.79, -0.0, -0.0, 2.78, -0.11, -0.11, 2.78, -0.0, -0.0, 2.78, -0.11, -0.11, 2.78, -0.0, -0.0, 2.79, -0.11, -0.11, 2.79, -0.0, -0.0, 2.78, -0.11, -0.11, 2.78, -0.0, -0.0, 2.78, -0.11, -0.11, 2.78, -0.0, -0.0, 2.79, -0.12, -0.11, 2.79, -0.0, -0.0, -0.0, 0.0, 0.0, -0.0, -0.0, 0.0, 0.0, -0.0, -0.0, -0.0, -0.0, -0.0, -0.0, -0.0, -0.0, -0.0, -0.0, -0.0, -0.0, -0.0, -0.0, -0.0, -0.0, -0.0, -0.0, -0.0, -0.0, -0.0, -0.0, -0.0, -0.0, -0.0, -0.0, -0.0, -0.0, -0.0, -0.0, 0.0, 0.0, -0.0, -0.0, 0.0, 0.0, -0.0, -0.0, -0.0, -0.0, -0.0, -0.0, -0.0, -0.0, -0.0, -0.0, -0.0, -0.0, -0.0, -0.0, -0.0, -0.0, -0.0, -0.0, -0.0, -0.0, -0.0, -0.0, -0.0, -0.0, -0.0, -0.0, -0.0, -0.0], "structure": {"cell_A": [[7.051, 0.0, 0.0], [0.0, 14.238, 0.0], [0.0, 0.0, 56.0]], "symbols": "Br Cr S S Cr Br Br Cr S S Cr Br Br Cr S S Cr Br Br Cr S S Cr Br Br Cr S S Cr Br Br Cr S S Cr Br Br Cr S S Cr Br Br Cr S S Cr Br Br Cr S S Cr Br Br Cr S S Cr Br Br Cr S S Cr Br Br Cr S S Cr Br Br Cr S S Cr Br Br Cr S S Cr Br Br Cr S S Cr Br Br Cr S S Cr Br Br Cr S S Cr Br Br Cr S S Cr Br Cu Cu I I Cu Cu I I Cu Cu I I Cu Cu I I Cu Cu I I Cu Cu I I Cu Cu I I Cu Cu I I Cu Cu I I Cu Cu I I Cu Cu I I Cu Cu I I Cu Cu I I Cu Cu I I Cu Cu I I Cu Cu I I Cu Cu I I Cu Cu I I", "substrate_atoms": 108, "positions_from_the_learned_potential_A": [[0.0, 2.37, 7.04], [1.76, 2.37, 8.82], [1.76, 0.0, 9.23], [0.0, 2.37, 10.43], [0.0, 0.0, 10.84], [1.76, 0.0, 12.61], [0.0, 2.37, 15.02], [1.76, 2.37, 16.79], [1.76, 0.0, 17.2], [0.0, 2.37, 18.41], [0.0, 0.0, 18.81], [1.76, 0.0, 20.59], [0.0, 2.37, 22.99], [1.76, 2.37, 24.77], [1.76, 0.0, 25.17], [0.0, 2.37, 26.38], [0.0, 0.0, 26.78], [1.76, 0.0, 28.56], [0.0, 7.12, 7.04], [1.76, 7.12, 8.82], [1.76, 4.75, 9.23], [0.0, 7.12, 10.43], [0.0, 4.75, 10.84], [1.76, 4.75, 12.61], [0.0, 7.12, 15.02], [1.76, 7.12, 16.79], [1.76, 4.75, 17.2], [0.0, 7.12, 18.41], [0.0, 4.75, 18.81], [1.76, 4.75, 20.59], [0.0, 7.12, 22.99], [1.76, 7.12, 24.77], [1.76, 4.75, 25.17], [0.0, 7.12, 26.38], [0.0, 4.75, 26.78], [1.76, 4.75, 28.56], [0.0, 11.86, 7.04], [1.76, 11.86, 8.82], [1.76, 9.49, 9.23], [0.0, 11.86, 10.43], [0.0, 9.49, 10.84], [1.76, 9.49, 12.61], [0.0, 11.86, 15.02], [1.76, 11.86, 16.79], [1.76, 9.49, 17.2], [0.0, 11.86, 18.41], [0.0, 9.49, 18.81], [1.76, 9.49, 20.59], [0.0, 11.86, 22.99], [1.76, 11.86, 24.77], [1.76, 9.49, 25.17], [0.0, 11.86, 26.38], [0.0, 9.49, 26.78], [1.76, 9.49, 28.56], [3.53, 2.37, 7.04], [5.29, 2.37, 8.82], [5.29, 0.0, 9.23], [3.53, 2.37, 10.43], [3.53, 0.0, 10.84], [5.29, 0.0, 12.61], [3.53, 2.37, 15.02], [5.29, 2.37, 16.79], [5.29, 0.0, 17.2], [3.53, 2.37, 18.41], [3.53, 0.0, 18.81], [5.29, 0.0, 20.59], [3.53, 2.37, 22.99], [5.29, 2.37, 24.77], [5.29, 0.0, 25.17], [3.53, 2.37, 26.38], [3.53, 0.0, 26.78], [5.29, 0.0, 28.56], [3.53, 7.12, 7.04], [5.29, 7.12, 8.82], [5.29, 4.75, 9.23], [3.53, 7.12, 10.43], [3.53, 4.75, 10.84], [5.29, 4.75, 12.61], [3.53, 7.12, 15.02], [5.29, 7.12, 16.79], [5.29, 4.75, 17.2], [3.53, 7.12, 18.41], [3.53, 4.75, 18.81], [5.29, 4.75, 20.59], [3.53, 7.12, 22.99], [5.29, 7.12, 24.77], [5.29, 4.75, 25.17], [3.53, 7.12, 26.38], [3.53, 4.75, 26.78], [5.29, 4.75, 28.56], [3.53, 11.86, 7.04], [5.29, 11.86, 8.82], [5.29, 9.49, 9.23], [3.53, 11.86, 10.43], [3.53, 9.49, 10.84], [5.29, 9.49, 12.61], [3.53, 11.86, 15.02], [5.29, 11.86, 16.79], [5.29, 9.49, 17.2], [3.53, 11.86, 18.41], [3.53, 9.49, 18.81], [5.29, 9.49, 20.59], [3.53, 11.86, 22.99], [5.29, 11.86, 24.77], [5.29, 9.49, 25.17], [3.53, 11.86, 26.38], [3.53, 9.49, 26.78], [5.29, 9.49, 28.56], [2.22, 12.46, 47.8], [5.75, 13.48, 47.79], [0.07, 11.72, 48.96], [3.59, 14.23, 48.95], [2.4, 0.76, 46.85], [5.93, 10.96, 46.85], [6.92, 1.22, 46.66], [3.4, 10.49, 46.67], [2.38, 11.77, 44.71], [5.9, 14.17, 44.7], [6.85, 11.78, 44.56], [3.32, 14.17, 44.56], [2.32, 1.09, 42.48], [5.85, 10.62, 42.48], [6.79, 1.09, 42.48], [3.26, 10.62, 42.48], [2.32, 11.77, 40.35], [5.85, 14.18, 40.35], [6.79, 11.76, 40.35], [3.26, 14.18, 40.35], [2.32, 1.09, 38.22], [5.85, 10.62, 38.22], [6.79, 1.09, 38.22], [3.26, 10.62, 38.22], [2.37, 11.76, 36.0], [5.9, 14.17, 36.01], [6.83, 11.76, 36.11], [3.32, 14.16, 36.16], [2.34, 0.75, 33.9], [5.94, 10.94, 33.8], [6.9, 1.23, 34.04], [3.37, 10.51, 34.01], [2.08, 12.38, 32.78], [5.86, 13.44, 32.91], [7.03, 11.63, 31.61], [3.61, 14.17, 31.89], [2.22, 5.34, 47.8], [5.75, 6.37, 47.79], [0.07, 4.6, 48.96], [3.59, 7.11, 48.95], [2.4, 7.87, 46.85], [5.93, 3.84, 46.85], [6.92, 8.34, 46.66], [3.4, 3.37, 46.67], [2.38, 4.65, 44.71], [5.9, 7.05, 44.7], [6.85, 4.66, 44.56], [3.32, 7.05, 44.56], [2.32, 8.21, 42.48], [5.85, 3.5, 42.48], [6.79, 8.2, 42.48], [3.26, 3.5, 42.48], [2.32, 4.65, 40.35], [5.85, 7.06, 40.35], [6.79, 4.64, 40.35], [3.26, 7.06, 40.35], [2.32, 8.21, 38.22], [5.85, 3.5, 38.22], [6.79, 8.2, 38.22], [3.26, 3.5, 38.22], [2.38, 4.66, 36.02], [5.89, 7.08, 35.99], [6.85, 4.68, 36.16], [3.31, 7.07, 36.11], [2.41, 7.91, 33.8], [5.86, 3.9, 33.9], [6.9, 8.33, 34.0], [3.37, 3.39, 34.03], [2.33, 5.4, 32.85], [5.61, 6.45, 32.78], [0.08, 4.66, 31.87], [3.52, 7.23, 31.61]], "relaxed_positions_A": [[0.0, 2.37, 7.04], [1.76, 2.37, 8.82], [1.76, 0.0, 9.23], [0.0, 2.37, 10.43], [0.0, 0.0, 10.84], [1.76, 0.0, 12.61], [0.0, 2.37, 15.02], [1.76, 2.37, 16.79], [1.76, 0.0, 17.2], [0.0, 2.37, 18.41], [0.0, 0.0, 18.81], [1.76, 0.0, 20.59], [0.0, 2.37, 22.99], [1.76, 2.37, 24.77], [1.76, -0.0, 25.17], [0.0, 2.37, 26.38], [0.0, -0.0, 26.78], [1.75, -0.0, 28.57], [0.0, 7.12, 7.04], [1.76, 7.12, 8.82], [1.76, 4.75, 9.23], [0.0, 7.12, 10.43], [0.0, 4.75, 10.84], [1.76, 4.75, 12.61], [0.0, 7.12, 15.02], [1.76, 7.12, 16.79], [1.76, 4.75, 17.2], [0.0, 7.12, 18.41], [0.0, 4.75, 18.81], [1.76, 4.75, 20.59], [0.0, 7.12, 22.99], [1.76, 7.12, 24.77], [1.76, 4.75, 25.17], [0.0, 7.12, 26.38], [-0.0, 4.75, 26.79], [1.77, 4.75, 28.57], [0.0, 11.86, 7.04], [1.76, 11.86, 8.82], [1.76, 9.49, 9.23], [0.0, 11.86, 10.43], [0.0, 9.49, 10.84], [1.76, 9.49, 12.61], [0.0, 11.86, 15.02], [1.76, 11.86, 16.79], [1.76, 9.49, 17.2], [0.0, 11.86, 18.41], [0.0, 9.49, 18.81], [1.76, 9.49, 20.59], [0.0, 11.86, 22.99], [1.76, 11.86, 24.77], [1.76, 9.49, 25.18], [0.0, 11.86, 26.38], [0.0, 9.49, 26.79], [1.76, 9.49, 28.58], [3.53, 2.37, 7.04], [5.29, 2.37, 8.82], [5.29, 0.0, 9.23], [3.53, 2.37, 10.43], [3.53, 0.0, 10.84], [5.29, 0.0, 12.61], [3.53, 2.37, 15.02], [5.29, 2.37, 16.79], [5.29, 0.0, 17.2], [3.53, 2.37, 18.41], [3.53, 0.0, 18.81], [5.29, 0.0, 20.59], [3.53, 2.37, 22.99], [5.29, 2.37, 24.77], [5.29, -0.0, 25.17], [3.53, 2.37, 26.38], [3.52, 0.0, 26.79], [5.3, 0.0, 28.57], [3.53, 7.12, 7.04], [5.29, 7.12, 8.82], [5.29, 4.75, 9.23], [3.53, 7.12, 10.43], [3.53, 4.75, 10.84], [5.29, 4.75, 12.61], [3.53, 7.12, 15.02], [5.29, 7.12, 16.79], [5.29, 4.75, 17.2], [3.53, 7.12, 18.41], [3.53, 4.75, 18.81], [5.29, 4.75, 20.59], [3.53, 7.12, 22.99], [5.29, 7.12, 24.77], [5.29, 4.75, 25.17], [3.53, 7.12, 26.38], [3.53, 4.75, 26.78], [5.28, 4.75, 28.57], [3.53, 11.86, 7.04], [5.29, 11.86, 8.82], [5.29, 9.49, 9.23], [3.53, 11.86, 10.43], [3.53, 9.49, 10.84], [5.29, 9.49, 12.61], [3.53, 11.86, 15.02], [5.29, 11.86, 16.79], [5.29, 9.49, 17.2], [3.53, 11.86, 18.41], [3.53, 9.49, 18.81], [5.29, 9.49, 20.59], [3.53, 11.86, 22.99], [5.29, 11.86, 24.77], [5.29, 9.49, 25.18], [3.53, 11.86, 26.38], [3.53, 9.49, 26.79], [5.29, 9.49, 28.58], [2.22, 12.46, 47.8], [5.75, 13.49, 47.79], [0.07, 11.72, 48.95], [3.6, 14.23, 48.95], [2.4, 0.76, 46.85], [5.93, 10.96, 46.85], [6.93, 1.23, 46.66], [3.4, 10.49, 46.66], [2.38, 11.77, 44.7], [5.9, 14.17, 44.7], [6.85, 11.78, 44.56], [3.32, 14.17, 44.56], [2.32, 1.09, 42.47], [5.85, 10.62, 42.47], [6.79, 1.09, 42.47], [3.26, 10.62, 42.47], [2.32, 11.77, 40.35], [5.85, 14.18, 40.34], [6.79, 11.77, 40.35], [3.26, 14.18, 40.35], [2.32, 1.09, 38.22], [5.85, 10.62, 38.22], [6.79, 1.09, 38.22], [3.26, 10.62, 38.22], [2.37, 11.76, 36.01], [5.9, 14.17, 36.01], [6.84, 11.77, 36.1], [3.32, 14.16, 36.15], [2.35, 0.76, 33.91], [5.94, 10.92, 33.81], [6.9, 1.23, 34.03], [3.37, 10.51, 34.0], [2.09, 12.37, 32.76], [5.84, 13.44, 32.91], [7.02, 11.65, 31.61], [3.59, 14.17, 31.88], [2.22, 5.34, 47.8], [5.75, 6.37, 47.79], [0.07, 4.6, 48.95], [3.6, 7.12, 48.95], [2.4, 7.88, 46.85], [5.93, 3.85, 46.85], [6.93, 8.34, 46.66], [3.4, 3.37, 46.66], [2.38, 4.66, 44.7], [5.9, 7.05, 44.7], [6.85, 4.66, 44.56], [3.32, 7.05, 44.56], [2.32, 8.21, 42.47], [5.85, 3.5, 42.47], [6.79, 8.21, 42.47], [3.26, 3.51, 42.47], [2.32, 4.65, 40.35], [5.85, 7.06, 40.34], [6.79, 4.65, 40.35], [3.26, 7.06, 40.35], [2.32, 8.21, 38.22], [5.85, 3.5, 38.22], [6.79, 8.21, 38.22], [3.26, 3.51, 38.22], [2.38, 4.66, 36.02], [5.9, 7.08, 36.0], [6.85, 4.68, 36.16], [3.31, 7.07, 36.1], [2.42, 7.92, 33.81], [5.87, 3.89, 33.91], [6.9, 8.33, 33.99], [3.38, 3.4, 34.02], [2.31, 5.4, 32.86], [5.62, 6.46, 32.77], [0.07, 4.66, 31.86], [3.51, 7.21, 31.6]], "largest_force_eV_per_A": 0.038}, "notes_on_the_results": {"warnings": ["In r²SCAN's narrower gaps the two crystals' bands overlap, so charge that passes between them may make the offsets too small.", "Real CrSBr is an antiferromagnet, whose ferromagnetic layers alternate in direction.", "The joined cell has rearranged, moving an atom of Cu in CuI by 1.3 Å, and another search could end elsewhere.", "Alone, the slab of CuI has rearranged, moving an atom of Cu by 1.3 Å, much as in the joined cell. Its bare levels are that slab's, and the work is measured against it."]}, "run_times": ["structure search with the learned potential PET-MAD and D3 (180 atoms): 309 s on 16 vCPUs (AMD EPYC).", "r²SCAN+rVV10 potentials and edges of a bulk crystal in our DFT code, 2 runs (4 to 6 atoms): 6 to 9 s each on 16 vCPUs (AMD EPYC).", "HSE06 band edges of a bulk crystal in our DFT code, 2 runs (4 to 6 atoms): 8 to 20 s each on 16 vCPUs (AMD EPYC, Intel Xeon).", "r²SCAN+rVV10 relaxation of a slab in our DFT code (180 atoms): 584 s on 60 vCPUs (AMD EPYC).", "r²SCAN+rVV10 single point of a slab in our DFT code (180 atoms): 393 s on 60 vCPUs (AMD EPYC).", "r²SCAN+rVV10 relaxation of a slab in our DFT code, 2 runs (72 to 108 atoms): 30 to 47 s each on 16 vCPUs (AMD EPYC, Intel Xeon).", "r²SCAN+rVV10 single point of a slab in our DFT code, 2 runs (72 to 108 atoms): 58 to 141 s each on 16 vCPUs (Intel Xeon).", "r²SCAN+rVV10 relaxation of a slab in our DFT code, with no result as it stopped with an error, 2 runs: 574 to 757 s each on 16 vCPUs (Intel Xeon)."]}